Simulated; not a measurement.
{"reaction": "Ru(cymene)(tmm) + OH → Ru(cyclo[C(C(CH3)2)CHCHC(CH3)CHCH])(tmm) + H2O", "what": "Abstraction in the gas: OH takes H from C.", "abbreviations": {"tmm": "trimethylenemethane, C4H6", "cymene": "p-cymene, C10H14"}, "about": "One reaction of two uncharged molecules in the gas. The first is a precursor for atomic layer or chemical vapour deposition, a fragment of one or the product of its earlier exchanges, and the other a co-reactant, etchant, by-product or radical that it may meet. Such reactions run where doses overlap, and are only analogues of those on a surface. The reaction was listed by rule, so the same pair may react faster in another way, and its molecules may never have been made. Each is taken as a monomer, though some, such as BH3 and many of Al's, dimerise. Formulas show which atoms are joined, and no multiple bonds.", "method": {"program": "PySCF 2.15.1, in Gaussian basis sets with density fitting. Elements beyond Kr have scalar-relativistic core potentials, and lighter ones no relativity.", "search": "The learned potential OrbMol-v2 searched each molecule's shapes, conformers and spins. It sought the path from random guesses with the bonds half made, and by drawing the free molecules together, and followed each saddle down on both sides. Isomers of one complex are taken to interconvert freely.", "structures": "The lowest few forms of each molecule and the lowest path's saddles were relaxed in ωB97X-D3(BJ), in def2-TZVP with def2-SVP on C and H. So were that path's intermediates, and the reactants' complex and the deepest one where the potential binds them by over 34 kJ/mol, in one whole spin. That functional also gave the harmonic vibrations (by finite differences), the dipoles, the Mayer bond orders and the Hirshfeld charges, whose free atoms are spherical, spin-restricted Hartree–Fock ones.", "energies": "Single points on those structures in def2-TZVPD, with no counterpoise correction. ωB97M-V is the main method, and each molecule has the spin that is lowest in it. Open shells are unrestricted, and so is a singlet saddle, pair's complex or molecule with a partly filled d shell, where ωB97X-D3(BJ) finds that lower. Those states were tested for stability only in that functional, from which the others start. The d⁰ molecules of Cr, Ru and Os were tested too, unless a doubt says otherwise, but are taken as open shells only where all four functionals prefer that by 8 kJ/mol or more, since exact exchange favours it. Other singlet molecules are restricted and untested. r²SCAN has no exact exchange, and usually puts barriers too low. Spin–orbit coupling is left out, but for the levels of free O, OH and halogen atoms, which are from separate first-order PBE0 runs in our DFT code.", "thermal_terms": "Ideal gases at 1 bar, of rigid rotors with unscaled harmonic vibrations, each in one conformer. The entropy of modes under about 100 cm⁻¹ is damped by Grimme's formula. All the methods share these terms.", "rates": "Transition-state theory from the free reactants over each saddle, with Eckart's tunnelling. That is in series with their meeting, as hard spheres 5 Å across, and with the products' parting, by detailed balance with such a meeting (or for a single product, with its falling apart at kT/h). They're forward rates, in the limit of high pressure, with any complex in a steady state. An error of 10 kJ/mol changes one eightfold at 300 °C. The shared entropies' error can be tenfold too, and isn't in the spread."}, "known_errors": ["Against measurements on small molecules, ωB97M-V missed three of our five marks. Its reaction enthalpies are off by 7 kJ/mol on average (8%) in 27 cases with no transition metal, which passed, and by 20 (24%) in 14 with one, which missed. Its 16 rates of abstraction are off threefold on average, which passed. Its 12 other rates are off twentyfold, and their changes between like cases by 106%, which missed. The worst are its only two of transition metals: Ti(NMe2)4 with NH3 is ten million times too slow, for no known reason, and Fe(CO)4 with H2, which changes spin, 20,000 times too fast. Its 20 activation energies are off by 7 kJ/mol (42%), which missed. In that order CCSD(T), which lacks that Ti case, is off by 6%, 16%, elevenfold, eightfold and 21%. Four more cases have no calculated rate. Nearly all the rates are of silanes and germanes, and none is of Mo, W, Ru, Rh or Ir, nor of an exchange between centres, a silylation, an addition to an oxo or a transfer of O.", "In 47 random cases with a rate, most of them small, a separate search from other random starts gave one over ten times higher in 1 (2%), by 300,000 times, and over ten times lower in 2.", "DFT refines only the potential's lowest saddle for a stage, unless that fails. "], "molecules": {"Ru(cymene)(tmm)": {"spin": "singlet", "reacting_bonds": ["C–H 1.10 Å, order 0.92"], "charges_e": ["Ru +0.34", "C -0.03"], "dipole_D": 2.53, "symmetry_number": 1}, "OH": {"spin": "doublet", "dipole_D": 1.75, "symmetry_number": 1}, "Ru(cyclo[C(C(CH3)2)CHCHC(CH3)CHCH])(tmm)": {"spin": "doublet", "charges_e": ["Ru +0.34"], "dipole_D": 2.05, "symmetry_number": 1}, "H2O": {"spin": "singlet", "reacting_bonds": ["O–H 0.96 Å, order 1.00"], "dipole_D": 2.05, "symmetry_number": 2}}, "reaction_enthalpy_at_298_K_kJ_mol": {"ωB97M-V": -120.4, "PW6B95-D3(BJ)": -132.6, "PBE0-D3(BJ)": -131.2, "r²SCAN-D4": -140.2, "range": "19.8 kJ/mol, 15% of their mean size", "signs": "agree"}, "of_which_zero_point_kJ_mol": -3.5, "reaction_entropy_at_298_K_J_mol_K": 10.7, "ωB97M-V_reaction_free_energy_at_1_bar_kJ_mol": {"100 °C": -124.4, "200 °C": -125.3, "300 °C": -126.3, "400 °C": -127.3}, "paths": [{"whole_spin": "doublet", "tries": 224, "path": "The lowest found. A lower one may exist.", "stages": [{"saddle_between": "the reactants' complex and the products' complex, by descents on the potential, whose saddle is like this one", "imaginary_mode_cm-1": "1594i", "enthalpy_over_the_free_reactants_at_298_K_kJ_mol": {"ωB97M-V": -28.6, "PW6B95-D3(BJ)": -39.6, "PBE0-D3(BJ)": -42.8, "r²SCAN-D4": -66.3, "range": "37.7 kJ/mol, 85% of their mean size", "signs": "agree"}, "of_which_zero_point_kJ_mol": -1.9, "entropy_at_298_K_J_mol_K": -149.8, "parting": ["C–H 1.39 Å, order 0.46"], "forming": ["O–H 1.26 Å, order 0.45"], "other_bonds_between_the_two": ["Ru–O 2.15 Å, order 0.45"], "charge_on_the_first_reactants_atoms_e": 0.17, "spin_on_them": 0.92, "structure_Å": "Ru 0.00 0.00 0.00; C -1.29 0.52 -1.64; H -1.43 1.59 -1.80; H -2.20 -0.08 -1.73; C -0.04 -0.08 -2.02; C 0.04 -1.44 -1.55; H -0.85 -2.07 -1.65; H 1.00 -1.96 -1.58; C 1.07 0.78 -1.71; H 0.96 1.85 -1.90; H 2.08 0.38 -1.79; C -2.36 2.35 0.78; H -3.05 1.94 0.03; H -2.97 2.79 1.59; H -1.78 3.15 0.31; C -1.46 1.28 1.34; C -1.80 -0.11 1.27; H -2.73 -0.42 0.79; C -0.94 -1.08 1.82; H -1.22 -2.13 1.71; C 0.18 -0.73 2.67; C 1.19 -1.70 2.97; H 1.72 -1.33 1.74; C 2.22 -1.38 4.05; H 2.68 -0.39 3.92; H 3.04 -2.11 4.01; H 1.79 -1.42 5.06; C 0.84 -3.18 2.87; H 0.09 -3.49 3.63; H 1.74 -3.79 3.02; H 0.44 -3.44 1.88; C 0.43 0.67 2.81; H 1.28 1.01 3.39; C -0.31 1.62 2.08; H -0.02 2.67 2.13; O 1.88 -0.83 0.60; H 2.56 -0.14 0.67"}], "lowest_complexes_found": [{"what": "the reactants' complex", "enthalpy_over_the_free_reactants_at_298_K_kJ_mol": {"ωB97M-V": -140.6, "PW6B95-D3(BJ)": -137.8, "PBE0-D3(BJ)": -139.8, "r²SCAN-D4": -157.1, "range": "19.3 kJ/mol, 13% of their mean size", "signs": "agree"}, "entropy_at_298_K_J_mol_K": -126.5, "parting": ["C–H 1.10 Å, order 0.93"], "forming": ["O–H 4.24 Å, order 0.00"], "other_bonds_between_the_two": ["Ru–O 1.93 Å, order 0.87"], "charge_on_the_first_reactants_atoms_e": 0.28, "spin_on_them": 0.91}]}], "rates": {"°C": [100, 200, 300, 400], "log10_rate_constant_cm3_per_molecule_and_s": {"ωB97M-V": [-10.2, -10.8, -11.2, -11.4], "PW6B95-D3(BJ)": [-9.4, -9.7, -10.2, -10.6], "PBE0-D3(BJ)": [-9.3, -9.5, -10.0, -10.3], "r²SCAN-D4": [-9.3, -9.2, -9.2, -9.2], "range": [0.9, 1.6, 2.0, 2.2]}, "ωB97M-V_log10_chance_per_collision": [-1.0, -1.6, -2.0, -2.3], "ωB97M-V_limited_at_300_°C_by": "a saddle", "ωB97M-V_tunnelling_factor_at_the_highest_saddle": [1.0, 1.0, 1.0, 1.0]}, "doubts": ["Some of these results are doubtful; see the notes after them."], "notes_on_the_results": {"doubts": ["Its highest saddle lies below the free reactants in electronic energy, where transition-state theory overstates the rate. No barrier was sought on the way into the complex before it."]}, "run_times": ["search over shapes, conformers and spins, with the learned potential OrbMol-v2, 2 runs (34 to 35 atoms): 270 to 324 s each on 16 vCPUs (AMD EPYC).", "ωB97X-D3(BJ) relaxations and vibrations, and single points in four functionals, in PySCF, 2 runs (34 to 35 atoms): 7,254 to 9,083 s each on 16 vCPUs (AMD EPYC).", "search over shapes, conformers and spins, with the learned potential OrbMol-v2, 2 runs (2 to 3 atoms): 9 to 13 s each on 4 vCPUs (Intel Xeon).", "ωB97X-D3(BJ) relaxations and vibrations, and single points in four functionals, in PySCF, 2 runs (2 to 3 atoms): 7 to 18 s each on 4 vCPUs (AMD EPYC).", "search for a reaction's path, with the learned potential OrbMol-v2, 2 runs (37 atoms): 1,747 to 2,299 s each on 16 vCPUs (AMD EPYC).", "ωB97X-D3(BJ) saddle search and vibrations, and single points in four functionals, in PySCF (37 atoms): 12,986 s on 16 vCPUs (AMD EPYC).", "ωB97X-D3(BJ) relaxation of a complex, its vibrations, and single points in four functionals, in PySCF (37 atoms): 12,519 s on 16 vCPUs (AMD EPYC)."]}